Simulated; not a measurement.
{"formula": "Y2Ni3P", "space_group": "Fmmm", "property": "Bader charges", "method": {"name": "r²SCAN, with Bader's analysis of the density", "program": "our DFT code", "known_error": "In our tests on over 100 crystals, our DFT code's and VASP's mean charges of an element differed by 0.01 e in the median, and by about 0.3 e at most, in perchlorates, where our DFT code's match a calculation with all the electrons."}, "notes": ["A Bader charge is not an oxidation state: in a salt it's usually smaller, and in an alloy it also counts how the atoms share the space.", "Our own script averages the atoms' charges, and gives any maximum of the density on a bond between two like atoms of a non-metal or metalloid to those atoms.", "Electrons between the atoms, as in an electride, count as an atom's unless the density has a maximum there."], "structure": {"cell": {"a": 7.585, "b": 7.904, "c": 13.586}, "sites": [["Y", "8f", 0.25, 0.25, 0.25], ["Y", "8g", 0.2396, 0, 0], ["Ni", "8i", 0, 0, 0.1712], ["Ni", "16m", 0, 0.2425, 0.4141], ["P", "8i", 0, 0, 0.3336]], "relaxed_in": "r²SCAN", "starting_structure": "a guess, made by putting other elements into a known structure and scaling its cell"}, "values": {"mean_charges_e": {"Y": 1.73, "Ni": -0.76, "P": -1.18}, "mean_basin_volumes_Å3": {"Y": 14.8, "Ni": 17.3, "P": 20.5}}, "ground_state": {"method": "r²SCAN", "program": "our DFT code", "energy_above_hull_meV_per_atom": 94, "magnetic_order": "none"}, "run_times": {"this_property": ["Our DFT code, r²SCAN single point with Bader charges (12 atoms, 512 k-points): 30 s on 16 vCPUs (Intel Xeon)."]}}